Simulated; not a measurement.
{"material": "Pnma La₂TiO₅(001) on Fm-3m CaF₂(110)", "family": "junctions of semiconductors and insulators", "design": {"substrate": "CaF2", "film": "La2TiO5", "fit": 1}, "method": "One abrupt interface between two stoichiometric slabs in vacuum, at 0 K, with the film strained to the substrate. Indices are on the axes of each space group's standard setting. Each crystal was relaxed beforehand in r²SCAN+rVV10 in VASP. The learned potential PET-MAD ranked its faces and endings, and with D3 chose the arrangement, and but for magnetic metals and some other magnets set the film's thinning and inner displacements and each slab's far face, which DFT holds as they are. r²SCAN+rVV10 in our DFT code (PAW, 480 eV, dipole correction) relaxed up to 6 Å on each side of the interface, and the same atoms of each slab alone, for up to three pairs of endings. The values are those of the pair with the highest work of separation less the cost of its two cuts, which is the potential's less what the bare slabs gain in DFT. Band edges are those of the unstrained bulk crystals in HSE06, plus any spin–orbit shift from r²SCAN in VASP, lined up by the atoms' potentials in each slab's middle, and followed to the interface along any field there.", "check_against_measurements": {"summary": "The valence offsets were compared with published measurements on 103 pairs, whatever face was measured, and the conduction offsets on 40, many of them derived from measured gaps. They were 0.91 and 0.93 eV off (root mean square). Half of the valence offsets were within 0.38 eV, but 19 missed by over 1 eV, and the worst by 3.9 eV. Sorted afterwards, those with a face that is said to be made neutral by a partly filled plane, or with a warning of a field, did no better than predicting no change, and those with a gap of over 6 eV were about 1.2 eV off. The work and the dipole are unchecked. About a fifth of the library was added after this comparison: most of its magnets, ordered alloys and semimetals, every crystal of over 24 atoms, and those with Pr, Nd or a noble gas.", "properties": {"valence offset": {"bar": "missed, with a mean error in a change of 0.92 eV, against a bar of 0.35 and 1.76 for predicting no change", "least_change_taken_as_resolved": "0.95 eV"}, "conduction offset": {"bar": "missed, with a mean error in a change of 0.70 eV, against a bar of 0.35 and 1.42 for predicting no change", "least_change_taken_as_resolved": "0.95 eV"}}}, "known_limit": "Our DFT code often warns that a k-mesh, which is shifted off Γ, lacks the crystal's symmetry. For 107 bulk crystals with that warning, the HSE06 gaps were within 0.1 eV of VASP's. Its effect on the slabs is untested.", "warnings": ["Only those faces of La₂TiO₅ that have small cells were tried, so it may have one of lower energy.", "Nothing tests how far the two crystals would react in time, or whether this interface could be grown. Other faces, endings or oxygen contents can give very different values."], "substrate": {"formula": "CaF2", "space_group": "Fm-3m", "lattice_lengths_A": [5.427, 5.427, 5.427], "face": "(110)", "cells_in_the_ending": 1, "outer_planes_before_relaxing": "CaF₂, CaF₂ at 1.9 Å", "on_the_relaxed_bare_face": "each element's outermost atom lies at a depth of 0.0 Å for F and 0.2 Å for Ca", "hse06_gap_eV": 9.49, "r2scan_rvv10_gap_without_spin_orbit_coupling_eV": 7.94, "spin_orbit_coupling_included": false, "bare_ionisation_energy_eV": 8.78, "bare_electron_affinity_eV": -0.71}, "film": {"formula": "La2TiO5", "space_group": "Pnma", "lattice_lengths_A": [10.996, 3.919, 11.378], "face": "(001)", "cells_in_the_ending": 1, "outer_planes_before_relaxing": "O, La at 0.3 Å, TiO₂ at 1.0 Å, O at 1.5 Å", "on_the_relaxed_bare_face": "each element's outermost atom lies at a depth of 0.0 Å for O, 0.2 Å for La and 1.0 Å for Ti", "note": "The lattice lengths are the unstrained crystal's, and the bare levels the strained film's.", "hse06_gap_eV": 5.09, "r2scan_rvv10_gap_without_spin_orbit_coupling_eV": 3.82, "spin_orbit_coupling_included": true, "bare_ionisation_energy_eV": 6.08, "bare_electron_affinity_eV": 0.99}, "fit": "1 cell of La₂TiO₅(001) on 2 of CaF₂(110), with [010] along [1-10], in 41.6 Å² and 124 atoms; the film is strained by −1.3% and −2.1% in the plane and +2.0% along its normal", "values": {"valence_offset_eV": 2.65, "conduction_offset_eV": -1.74, "work_of_separation_J_per_m2": 1.62, "shortest_distance_across_A": 2.07, "interface_dipole_eV": -0.05, "alignment": "straddling (type I), with the lower conduction edge in La₂TiO₅ and the higher valence edge in La₂TiO₅"}, "standard_errors": {}, "definitions": {"valence_offset_eV": "The film's valence edge less the substrate's.", "conduction_offset_eV": "The film's conduction edge less the substrate's.", "work_of_separation_J_per_m2": "The energy to part the interface into two relaxed slabs, with the film still strained.", "shortest_distance_across_A": "The shortest distance between an atom of the substrate and one of the film.", "interface_dipole_eV": "How far joining raises the film's levels against the substrate's, from where a common vacuum level puts them."}, "search": ["the learned potential PET-MAD, with D3's dispersion, relaxed 30 placings of 3 pairs of endings, and has a work of separation of 1.72 J/m² for this one", "CaF₂ ends, before relaxing and in one cell of its face, in CaF₂, CaF₂ at 1.9 Å", "La₂TiO₅ ends, before relaxing and in one cell of its face, in O, La at 0.3 Å, TiO₂ at 1.0 Å, O at 1.5 Å"], "other_endings": ["in the same DFT with La₂TiO₅ ending in O, La at 0.5 Å, O at 0.8 Å, TiO at 2.6 Å (the cut goes through a plane of TiO₂, and leaves it partly filled, with O), which ranks 0.64 J/m² behind: valence offset +1.56 eV, conduction offset −2.84 eV, dipole −2.13 eV and work of separation 1.10 J/m², with a bare ionisation energy of 5.09 eV for La₂TiO₅ and O–Ca nearest across (its joined cell's furthest atom, of O, moved 0.68 Å; less sure, for a rearranged bare slab)", "in the same DFT with La₂TiO₅ ending in La, O at 0.3 Å, TiO₂ at 2.0 Å, O at 2.6 Å, which ranks 0.75 J/m² behind: valence offset +3.62 eV, conduction offset −0.78 eV, dipole −0.06 eV and work of separation 1.01 J/m², with a bare ionisation energy of 5.10 eV for La₂TiO₅ and O–Ca nearest across (its joined cell's furthest atom, of O, moved 2.09 Å; less sure, for a rearranged joined cell and a rearranged bare slab)"], "bonding": "shortest distance across 2.07 Å (Ti–F, the film's atom first); contacts within 1.17 times their covalent radii and 0.7 Å of both atoms' shortest: Ti–F 2.4 per nm² at 2.07 Å, O–Ca 7.2 per nm² at 2.23–2.54 Å, La–F 4.8 per nm² at 2.45–2.54 Å", "structure": {"cell_A": [[3.837, 0.0, 0.0], [0.0, 10.854, 0.0], [0.0, 0.0, 56.0]], "symbols": "Ca F F Ca F F Ca F F Ca F F Ca F F Ca F F Ca F F Ca F F Ca F F Ca F F Ca F F Ca F F Ca F F Ca F F Ca F F Ca F F Ca F F Ca F F Ca F F Ca F F O La O O Ti O La O O La O Ti O O La O O La O O Ti O La O O La O Ti O O La O O La O O Ti O La O O La O Ti O O La O O La O O Ti O La O O La O Ti O O La O", "substrate_atoms": 60, "positions_from_the_learned_potential_A": [[1.92, 2.71, 7.62], [0.0, 4.0, 7.44], [0.0, 1.43, 7.43], [0.0, 10.85, 9.29], [1.92, 1.35, 9.39], [1.92, 4.08, 9.39], [1.92, 2.71, 11.31], [0.0, 4.07, 11.27], [0.0, 1.35, 11.27], [0.0, 0.0, 13.2], [1.92, 1.36, 13.2], [1.92, 4.07, 13.2], [1.92, 2.71, 15.12], [0.0, 4.07, 15.12], [0.0, 1.36, 15.12], [0.0, 0.0, 17.04], [1.92, 1.36, 17.04], [1.92, 4.07, 17.04], [1.92, 2.71, 18.96], [0.0, 4.07, 18.96], [0.0, 1.36, 18.96], [3.84, 10.84, 20.82], [1.92, 1.35, 20.85], [1.92, 4.11, 20.88], [1.92, 2.75, 22.71], [0.0, 4.1, 22.85], [0.0, 1.38, 22.69], [0.0, 10.82, 24.51], [1.92, 1.33, 24.5], [1.92, 4.04, 24.76], [1.92, 8.14, 7.62], [0.0, 9.43, 7.44], [0.0, 6.85, 7.43], [0.0, 5.43, 9.29], [1.92, 6.78, 9.39], [1.92, 9.5, 9.39], [1.92, 8.14, 11.31], [0.0, 9.5, 11.27], [0.0, 6.78, 11.27], [0.0, 5.43, 13.2], [1.92, 6.78, 13.2], [1.92, 9.5, 13.2], [1.92, 8.14, 15.12], [0.0, 9.5, 15.12], [0.0, 6.78, 15.12], [0.0, 5.43, 17.04], [1.92, 6.78, 17.04], [1.92, 9.5, 17.04], [1.92, 8.14, 18.96], [0.0, 9.5, 18.96], [0.0, 6.78, 18.96], [0.0, 5.44, 20.9], [1.92, 6.78, 21.0], [1.92, 9.48, 20.9], [1.92, 8.14, 22.88], [0.0, 9.43, 22.72], [0.0, 6.77, 23.11], [0.0, 5.34, 24.98], [1.92, 6.69, 25.28], [1.92, 9.5, 24.72], [1.92, 6.85, 48.57], [0.0, 5.51, 48.37], [1.93, 4.14, 47.67], [1.92, 0.8, 48.01], [0.01, 0.52, 47.57], [0.0, 9.74, 46.97], [1.92, 8.18, 46.62], [0.0, 6.78, 46.4], [0.0, 1.47, 46.06], [1.92, 2.98, 45.79], [0.0, 4.17, 44.91], [0.01, 5.92, 44.68], [1.92, 6.44, 44.68], [1.92, 9.4, 44.45], [0.0, 10.8, 43.99], [1.92, 1.47, 43.67], [0.0, 6.33, 42.88], [1.92, 7.87, 42.57], [0.0, 9.26, 42.09], [0.0, 1.32, 41.85], [1.92, 1.83, 41.81], [1.92, 3.51, 41.3], [0.0, 4.97, 40.77], [1.92, 6.36, 40.63], [1.92, 0.93, 40.13], [0.01, 10.4, 39.98], [1.92, 8.93, 39.45], [1.92, 7.25, 38.94], [0.0, 6.74, 38.9], [0.0, 3.83, 38.66], [1.92, 2.44, 38.19], [0.0, 0.9, 37.88], [1.92, 6.96, 37.07], [0.0, 5.42, 36.76], [1.92, 4.03, 36.28], [1.92, 1.12, 36.05], [0.01, 0.61, 36.0], [0.0, 9.79, 35.48], [1.92, 8.33, 34.97], [0.0, 6.94, 34.82], [0.0, 1.51, 34.32], [1.92, 2.9, 34.18], [0.0, 4.36, 33.66], [0.0, 6.04, 33.14], [1.92, 6.55, 33.1], [1.92, 9.46, 32.86], [0.0, 10.85, 32.38], [1.92, 1.53, 32.07], [0.0, 6.33, 31.28], [1.92, 7.87, 30.96], [0.0, 9.24, 30.54], [0.0, 1.42, 30.3], [1.93, 1.92, 30.23], [1.92, 3.63, 29.7], [0.01, 5.01, 29.0], [1.92, 6.46, 28.85], [1.92, 0.94, 28.65], [0.0, 10.44, 28.41], [1.92, 8.99, 27.78], [1.92, 7.34, 27.22], [0.0, 6.93, 27.05], [3.83, 3.93, 27.0], [1.92, 2.41, 26.67], [0.0, 0.96, 26.54]], "relaxed_positions_A": [[1.92, 2.71, 7.62], [0.0, 4.0, 7.44], [0.0, 1.43, 7.43], [0.0, 10.85, 9.29], [1.92, 1.35, 9.39], [1.92, 4.08, 9.39], [1.92, 2.71, 11.31], [0.0, 4.07, 11.27], [0.0, 1.35, 11.27], [0.0, 0.0, 13.2], [1.92, 1.36, 13.2], [1.92, 4.07, 13.2], [1.92, 2.71, 15.12], [0.0, 4.07, 15.12], [0.0, 1.36, 15.12], [0.0, 0.0, 17.04], [1.92, 1.36, 17.04], [1.92, 4.07, 17.04], [1.92, 2.71, 18.96], [0.0, 4.07, 18.96], [0.0, 1.36, 18.96], [3.84, 10.84, 20.84], [1.92, 1.35, 20.83], [1.92, 4.11, 20.85], [1.92, 2.75, 22.71], [0.0, 4.08, 22.81], [0.0, 1.37, 22.67], [0.0, 10.82, 24.52], [1.92, 1.33, 24.47], [1.92, 4.05, 24.71], [1.92, 8.14, 7.62], [0.0, 9.43, 7.44], [0.0, 6.85, 7.43], [0.0, 5.43, 9.29], [1.92, 6.78, 9.39], [1.92, 9.5, 9.39], [1.92, 8.14, 11.31], [0.0, 9.5, 11.27], [0.0, 6.78, 11.27], [0.0, 5.43, 13.2], [1.92, 6.78, 13.2], [1.92, 9.5, 13.2], [1.92, 8.14, 15.12], [0.0, 9.5, 15.12], [0.0, 6.78, 15.12], [0.0, 5.43, 17.04], [1.92, 6.78, 17.04], [1.92, 9.5, 17.04], [1.92, 8.14, 18.96], [0.0, 9.5, 18.96], [0.0, 6.78, 18.96], [0.0, 5.44, 20.93], [1.92, 6.79, 20.96], [1.92, 9.48, 20.87], [1.92, 8.11, 22.89], [0.0, 9.42, 22.7], [0.0, 6.74, 23.04], [0.0, 5.34, 24.99], [1.92, 6.72, 25.2], [1.92, 9.5, 24.68], [1.92, 6.85, 48.55], [0.0, 5.52, 48.35], [1.93, 4.14, 47.65], [1.92, 0.8, 47.99], [0.0, 0.53, 47.55], [0.0, 9.75, 46.96], [1.92, 8.18, 46.6], [0.0, 6.78, 46.39], [0.0, 1.47, 46.04], [1.92, 2.98, 45.77], [0.0, 4.17, 44.89], [0.01, 5.93, 44.66], [1.92, 6.44, 44.66], [1.92, 9.4, 44.44], [0.0, 10.8, 43.97], [1.92, 1.47, 43.65], [0.0, 6.33, 42.86], [1.92, 7.87, 42.55], [-0.0, 9.27, 42.07], [0.0, 1.32, 41.83], [1.92, 1.83, 41.79], [1.92, 3.51, 41.28], [0.0, 4.97, 40.75], [1.92, 6.36, 40.61], [1.92, 0.93, 40.11], [0.0, 10.4, 39.96], [1.92, 8.94, 39.43], [1.92, 7.25, 38.92], [0.0, 6.74, 38.88], [0.0, 3.83, 38.64], [1.92, 2.45, 38.17], [0.0, 0.91, 37.86], [1.92, 6.96, 37.05], [0.0, 5.42, 36.74], [1.92, 4.03, 36.26], [1.92, 1.12, 36.03], [0.0, 0.62, 35.98], [0.0, 9.79, 35.47], [1.92, 8.33, 34.95], [0.0, 6.95, 34.8], [0.0, 1.52, 34.3], [1.92, 2.9, 34.16], [0.0, 4.37, 33.64], [0.0, 6.04, 33.12], [1.92, 6.55, 33.08], [1.92, 9.46, 32.85], [0.0, 10.85, 32.36], [1.92, 1.54, 32.05], [0.0, 6.32, 31.24], [1.92, 7.87, 30.95], [0.0, 9.25, 30.51], [0.0, 1.43, 30.27], [1.93, 1.93, 30.21], [1.92, 3.63, 29.63], [0.0, 5.03, 29.0], [1.92, 6.47, 28.8], [1.92, 0.95, 28.62], [0.0, 10.45, 28.39], [1.92, 9.0, 27.72], [1.92, 7.35, 27.18], [0.0, 6.93, 26.97], [3.84, 3.94, 26.96], [1.92, 2.42, 26.67], [0.0, 0.97, 26.51]], "largest_force_eV_per_A": 0.028}, "run_times": ["structure search with the learned potential PET-MAD and D3 (124 atoms): 259 s on 16 vCPUs (AMD EPYC).", "r²SCAN+rVV10 potentials and edges of a bulk crystal in our DFT code, 2 runs (3 to 32 atoms): 9 s each on 16 vCPUs (AMD EPYC, Intel Xeon).", "HSE06 band edges of a bulk crystal in our DFT code (3 atoms): 5 s on 16 vCPUs (Intel Xeon).", "HSE06 band edges of a bulk crystal in our DFT code (32 atoms): 17 s on 60 vCPUs (AMD EPYC).", "r²SCAN+rVV10 relaxation of a slab in our DFT code, 7 runs (60 to 124 atoms): 43 to 653 s each on 16 vCPUs (AMD EPYC).", "r²SCAN+rVV10 single point of a slab in our DFT code, 7 runs (60 to 124 atoms): 28 to 150 s each on 16 vCPUs (AMD EPYC, Intel Xeon)."]}